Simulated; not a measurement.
{"material": "P6₃/mmc GaS(0001) on P-3m1 SrZn₂As₂(0001)", "family": "junctions of semiconductors and insulators", "design": {"substrate": "SrZn2As2", "film": "GaS", "fit": 1}, "method": "One abrupt interface between two stoichiometric slabs in vacuum, at 0 K, with the film strained to the substrate. Indices are on the axes of each space group's standard setting. Each crystal was relaxed beforehand in r²SCAN+rVV10 in VASP. The learned potential PET-MAD ranked its faces and endings, and with D3 chose the arrangement, and but for magnetic metals and some other magnets set the film's thinning and inner displacements and each slab's far face, which DFT holds as they are. r²SCAN+rVV10 in our DFT code (PAW, 480 eV, dipole correction) relaxed up to 6 Å on each side of the interface, and the same atoms of each slab alone, for up to three pairs of endings. The values are those of the pair with the highest work of separation less the cost of its two cuts, which is the potential's less what the bare slabs gain in DFT. Band edges are those of the unstrained bulk crystals in HSE06, plus any spin–orbit shift from r²SCAN in VASP, lined up by the atoms' potentials in each slab's middle, and followed to the interface along any field there.", "check_against_measurements": {"summary": "The valence offsets were compared with published measurements on 103 pairs, whatever face was measured, and the conduction offsets on 40, many of them derived from measured gaps. They were 0.91 and 0.93 eV off (root mean square). Half of the valence offsets were within 0.38 eV, but 19 missed by over 1 eV, and the worst by 3.9 eV. Sorted afterwards, those with a face that is said to be made neutral by a partly filled plane, or with a warning of a field, did no better than predicting no change, and those with a gap of over 6 eV were about 1.2 eV off. The work and the dipole are unchecked. About a fifth of the library was added after this comparison: most of its magnets, ordered alloys and semimetals, every crystal of over 24 atoms, and those with Pr, Nd or a noble gas.", "properties": {"valence offset": {"bar": "missed, with a mean error in a change of 0.92 eV, against a bar of 0.35 and 1.76 for predicting no change", "least_change_taken_as_resolved": "0.95 eV"}, "conduction offset": {"bar": "missed, with a mean error in a change of 0.70 eV, against a bar of 0.35 and 1.42 for predicting no change", "least_change_taken_as_resolved": "0.95 eV"}}}, "warnings": ["Nothing tests how far the two crystals would react in time, or whether this interface could be grown. Other faces, endings or oxygen contents can give very different values."], "substrate": {"formula": "SrZn2As2", "space_group": "P-3m1", "lattice_lengths_A": [4.202, 4.202, 7.247], "face": "(0001)", "cells_in_the_ending": 1, "outer_planes_before_relaxing": "Zn, As at 0.7 Å, Sr at 2.7 Å", "on_the_relaxed_bare_face": "each element's outermost atom lies at a depth of 0.0 Å for Zn, 0.4 Å for As and 2.5 Å for Sr", "hse06_gap_eV": 1.09, "r2scan_rvv10_gap_without_spin_orbit_coupling_eV": 0.73, "spin_orbit_coupling_included": true, "bare_ionisation_energy_eV": 4.72, "bare_electron_affinity_eV": 3.63}, "film": {"formula": "GaS", "space_group": "P6_3/mmc", "lattice_lengths_A": [3.578, 3.578, 15.471], "face": "(0001)", "cells_in_the_ending": 1, "outer_planes_before_relaxing": "S, Ga at 1.1 Å", "on_the_relaxed_bare_face": "each element's outermost atom lies at a depth of 0.0 Å for S and 1.0 Å for Ga", "note": "The lattice lengths are the unstrained crystal's, and the bare levels the strained film's.", "hse06_gap_eV": 2.28, "r2scan_rvv10_gap_without_spin_orbit_coupling_eV": 1.82, "spin_orbit_coupling_included": true, "bare_ionisation_energy_eV": 6.08, "bare_electron_affinity_eV": 3.81}, "fit": "4 cells of GaS(0001) on 3 of SrZn₂As₂(0001), with [2-1-10] along [1-100], in 45.9 Å² and 108 atoms; the film is strained by +1.7% and +1.7% in the plane and −0.7% along its normal", "values": {"valence_offset_eV": -1.73, "conduction_offset_eV": -0.54, "work_of_separation_J_per_m2": 0.28, "shortest_distance_across_A": 2.97, "interface_dipole_eV": -0.36, "alignment": "staggered (type II), with the lower conduction edge in GaS and the higher valence edge in SrZn₂As₂"}, "standard_errors": {}, "definitions": {"valence_offset_eV": "The film's valence edge less the substrate's.", "conduction_offset_eV": "The film's conduction edge less the substrate's.", "work_of_separation_J_per_m2": "The energy to part the interface into two relaxed slabs, with the film still strained.", "shortest_distance_across_A": "The shortest distance between an atom of the substrate and one of the film.", "interface_dipole_eV": "How far joining raises the film's levels against the substrate's, from where a common vacuum level puts them."}, "search": ["the learned potential PET-MAD, with D3's dispersion, relaxed 32 placings, and has a work of separation of 0.34 J/m² for this one", "SrZn₂As₂ ends, before relaxing and in one cell of its face, in Zn, As at 0.7 Å, Sr at 2.7 Å", "GaS ends, before relaxing and in one cell of its face, in S, Ga at 1.1 Å"], "other_endings": [], "bonding": "shortest distance across 2.97 Å (S–Zn, the film's atom first); contacts within 1.17 times their covalent radii and 0.7 Å of both atoms' shortest: none", "structure": {"cell_A": [[0.0, 7.278, 0.0], [-6.303, -3.639, 0.0], [0.0, 0.0, 64.0]], "symbols": "Zn As Sr As Zn Zn As Sr As Zn Zn As Sr As Zn Zn As Sr As Zn Zn As Sr As Zn Zn As Sr As Zn Zn As Sr As Zn Zn As Sr As Zn Zn As Sr As Zn Zn As Sr As Zn Zn As Sr As Zn Zn As Sr As Zn S Ga Ga S S Ga Ga S S Ga Ga S S Ga Ga S S Ga Ga S S Ga Ga S S Ga Ga S S Ga Ga S S Ga Ga S S Ga Ga S S Ga Ga S S Ga Ga S", "substrate_atoms": 60, "positions_from_the_learned_potential_A": [[-2.1, 1.21, 7.19], [-4.21, 2.43, 7.53], [-4.2, 0.0, 9.64], [-2.1, 1.21, 11.61], [-4.2, 2.43, 12.33], [-2.1, 1.21, 14.2], [-4.2, 2.43, 14.92], [-4.2, 0.0, 16.89], [-2.1, 1.21, 18.86], [-4.2, 2.43, 19.58], [-2.1, 1.21, 21.45], [-4.2, 2.43, 22.17], [-4.2, 0.0, 24.14], [-2.1, 1.21, 26.1], [-4.2, 2.43, 26.82], [-2.1, 1.21, 28.69], [-4.2, 2.42, 29.39], [-4.21, 0.01, 31.39], [-2.11, 1.22, 33.43], [-4.2, 2.42, 34.04], [-4.2, -2.43, 7.19], [-0.0, 2.43, 7.53], [-6.3, -3.64, 9.64], [-4.2, -2.43, 11.61], [-6.3, -1.21, 12.33], [-4.2, -2.43, 14.2], [-6.3, -1.21, 14.92], [0.0, 0.0, 16.89], [-4.2, -2.43, 18.86], [-6.3, -1.21, 19.58], [-4.2, -2.43, 21.45], [-6.3, -1.21, 22.17], [0.0, 0.0, 24.14], [-4.2, -2.43, 26.1], [-6.3, -1.21, 26.82], [-4.2, -2.43, 28.69], [-0.0, 2.43, 29.4], [-6.3, 3.63, 31.39], [-4.2, 4.83, 33.43], [-0.0, 2.42, 33.82], [-0.0, 4.85, 7.19], [-2.1, -1.21, 7.53], [-2.1, 3.64, 9.64], [-0.0, 4.85, 11.61], [-2.1, 6.07, 12.33], [-0.0, 4.85, 14.2], [-2.1, 6.07, 14.92], [-2.1, 3.64, 16.89], [-0.0, 4.85, 18.86], [-2.1, 6.07, 19.58], [-0.0, 4.85, 21.45], [-2.1, 6.07, 22.17], [-2.1, 3.64, 24.14], [-0.0, 4.85, 26.1], [-2.1, 6.07, 26.82], [-0.0, 4.85, 28.69], [-2.1, 6.06, 29.41], [-2.12, 3.63, 31.39], [-6.29, 1.22, 33.43], [-2.1, 6.06, 33.83], [-1.04, 4.23, 56.81], [-6.29, -1.23, 55.76], [-6.28, -1.23, 53.31], [-1.03, 4.23, 52.26], [-6.28, -1.22, 49.12], [-1.03, 4.23, 48.07], [-1.03, 4.23, 45.63], [-6.29, -1.22, 44.58], [-1.03, 4.23, 41.44], [-6.28, -1.23, 40.41], [-6.29, -1.23, 37.97], [-1.06, 4.22, 36.9], [-1.04, 0.59, 56.81], [-6.29, 2.41, 55.76], [-6.28, 2.41, 53.31], [-1.03, 0.59, 52.26], [-6.28, 2.42, 49.12], [-1.03, 0.59, 48.07], [-1.03, 0.6, 45.63], [-6.29, 2.41, 44.58], [-1.03, 0.59, 41.44], [-6.28, 2.41, 40.39], [-6.29, 2.4, 37.94], [-1.01, 0.58, 36.9], [-4.19, 2.41, 56.81], [-3.14, 0.59, 55.76], [-3.13, 0.59, 53.31], [-4.18, 2.41, 52.26], [-3.13, 0.6, 49.12], [-4.18, 2.41, 48.07], [-4.19, 2.41, 45.63], [-3.14, 0.59, 44.58], [-4.18, 2.41, 41.44], [-3.13, 0.6, 40.39], [-3.12, 0.6, 37.94], [-4.19, 2.41, 36.84], [-4.19, -1.23, 56.81], [-3.14, 4.23, 55.76], [-3.13, 4.23, 53.31], [-4.18, -1.23, 52.26], [-3.13, 4.23, 49.12], [-4.18, -1.22, 48.07], [-4.19, -1.22, 45.63], [-3.14, 4.23, 44.58], [-4.18, -1.23, 41.44], [-3.14, 4.23, 40.4], [-3.15, 4.24, 37.94], [-4.19, -1.2, 36.91]], "relaxed_positions_A": [[-2.1, 1.21, 7.19], [-4.21, 2.43, 7.53], [-4.2, 0.0, 9.64], [-2.1, 1.21, 11.61], [-4.2, 2.43, 12.33], [-2.1, 1.21, 14.2], [-4.2, 2.43, 14.92], [-4.2, 0.0, 16.89], [-2.1, 1.21, 18.86], [-4.2, 2.43, 19.58], [-2.1, 1.21, 21.45], [-4.2, 2.43, 22.17], [-4.2, 0.0, 24.14], [-2.1, 1.21, 26.1], [-4.2, 2.43, 26.82], [-2.1, 1.21, 28.69], [-4.2, 2.43, 29.4], [-4.2, 0.01, 31.37], [-2.11, 1.22, 33.44], [-4.2, 2.42, 33.93], [-4.2, -2.43, 7.19], [-0.0, 2.43, 7.53], [-6.3, -3.64, 9.64], [-4.2, -2.43, 11.61], [-6.3, -1.21, 12.33], [-4.2, -2.43, 14.2], [-6.3, -1.21, 14.92], [0.0, 0.0, 16.89], [-4.2, -2.43, 18.86], [-6.3, -1.21, 19.58], [-4.2, -2.43, 21.45], [-6.3, -1.21, 22.17], [0.0, 0.0, 24.14], [-4.2, -2.43, 26.1], [-6.3, -1.21, 26.82], [-4.2, -2.43, 28.69], [0.0, 2.43, 29.41], [-6.3, 3.63, 31.37], [-4.2, 4.84, 33.44], [0.0, 2.42, 33.8], [-0.0, 4.85, 7.19], [-2.1, -1.21, 7.53], [-2.1, 3.64, 9.64], [0.0, 4.85, 11.61], [-2.1, 6.07, 12.33], [0.0, 4.85, 14.2], [-2.1, 6.07, 14.92], [-2.1, 3.64, 16.89], [0.0, 4.85, 18.86], [-2.1, 6.07, 19.58], [0.0, 4.85, 21.45], [-2.1, 6.07, 22.17], [-2.1, 3.64, 24.14], [0.0, 4.85, 26.1], [-2.1, 6.07, 26.82], [0.0, 4.85, 28.69], [-2.1, 6.06, 29.41], [-2.11, 3.63, 31.37], [-6.3, 1.22, 33.44], [-2.1, 6.06, 33.81], [-1.04, 4.23, 56.84], [-6.29, -1.23, 55.78], [-6.29, -1.23, 53.34], [-1.03, 4.23, 52.29], [-6.29, -1.23, 49.15], [-1.03, 4.23, 48.1], [-1.04, 4.23, 45.66], [-6.29, -1.23, 44.61], [-1.04, 4.23, 41.47], [-6.29, -1.23, 40.43], [-6.29, -1.23, 38.0], [-1.05, 4.22, 36.95], [-1.04, 0.59, 56.84], [-6.29, 2.41, 55.78], [-6.29, 2.41, 53.34], [-1.03, 0.59, 52.29], [-6.29, 2.41, 49.15], [-1.03, 0.59, 48.1], [-1.04, 0.59, 45.66], [-6.29, 2.41, 44.61], [-1.04, 0.59, 41.47], [-6.28, 2.41, 40.42], [-6.29, 2.4, 37.98], [-1.02, 0.59, 36.95], [-4.19, 2.41, 56.84], [-3.14, 0.59, 55.78], [-3.13, 0.59, 53.34], [-4.19, 2.41, 52.29], [-3.13, 0.59, 49.15], [-4.19, 2.41, 48.1], [-4.19, 2.41, 45.66], [-3.14, 0.59, 44.61], [-4.19, 2.41, 41.47], [-3.14, 0.6, 40.42], [-3.13, 0.6, 37.98], [-4.19, 2.41, 36.91], [-4.19, -1.23, 56.84], [-3.14, 4.23, 55.78], [-3.13, 4.23, 53.34], [-4.19, -1.23, 52.29], [-3.13, 4.23, 49.15], [-4.19, -1.23, 48.1], [-4.19, -1.23, 45.66], [-3.14, 4.23, 44.61], [-4.19, -1.23, 41.47], [-3.14, 4.23, 40.42], [-3.15, 4.24, 37.98], [-4.19, -1.21, 36.95]], "largest_force_eV_per_A": 0.021}, "run_times": ["structure search with the learned potential PET-MAD and D3 (108 atoms): 150 s on 16 vCPUs (AMD EPYC).", "r²SCAN+rVV10 potentials and edges of a bulk crystal in our DFT code, 2 runs (5 to 8 atoms): 5 s each on 16 vCPUs (AMD EPYC).", "HSE06 band edges of a bulk crystal in our DFT code, 2 runs (5 to 8 atoms): 5 to 7 s each on 16 vCPUs (AMD EPYC).", "r²SCAN+rVV10 relaxation of a slab in our DFT code, 3 runs (48 to 108 atoms): 83 to 461 s each on 16 vCPUs (Intel Xeon).", "r²SCAN+rVV10 single point of a slab in our DFT code, 3 runs (48 to 108 atoms): 32 to 180 s each on 16 vCPUs (AMD EPYC, Intel Xeon)."]}